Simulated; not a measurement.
{"material": "P-3m1 SbTe(0001) on C2/c MgGeO₃(110)", "family": "junctions of semiconductors and insulators", "design": {"substrate": "MgGeO3", "film": "SbTe", "fit": 1}, "method": "Our DFT code. r²SCAN+rVV10 with PAW at 480 eV and a dipole correction, on two stoichiometric slabs that meet at one interface, in vacuum. A metal's slab is about 12 Å thick, and another's about 18 to 22 Å, or less in the densest crystals. The learned potential PET-MAD, with D3, thins the strained film, relaxes each slab's far face, and searches the placings of a few stored endings. It moves a magnetic metal, and some other magnets, only as a whole, and those thin as a usual metal does. For up to three pairs of endings, DFT then relaxes up to 6 Å on each side of the interface, with the rest of the film rigid, and the same atoms of each slab alone. The values are those of the pair with the highest work of separation less the cost of its two cuts, which is the potential's less what the bare slabs gain in DFT. Band edges are the unstrained bulk crystals' in HSE06, plus spin–orbit shifts from r²SCAN in VASP where an element is as heavy as Cu (in a magnet, only with Se, Br, Te or I). They are lined up by the atoms' potentials in each slab's middle, and followed to the interface along any field there. Where a metal's carriers enter r²SCAN's own bands, they are read just behind the relaxed atoms. The crystals were relaxed once beforehand in VASP's r²SCAN+rVV10, and PET-MAD ranked their faces.", "check_against_measurements": {"summary": "The valence offsets were compared with published measurements on 103 pairs, whatever face was measured, and the conduction offsets on 40, many of them derived from measured gaps. They were 0.91 and 0.93 eV off (root mean square). Half of the valence offsets were within 0.38 eV, but 19 missed by over 1 eV, and the worst by 3.9 eV. Sorted afterwards, those with a face that is said to be made neutral by a partly filled plane, or with a warning of a field, did no better than predicting no change, and those with a gap of over 6 eV were about 1.2 eV off. The work and the dipole are unchecked. About a fifth of the library was added after this comparison: most of its magnets, ordered alloys and semimetals, every crystal of over 24 atoms, and those with Pr, Nd or a noble gas.", "properties": {"valence offset": {"bar": "missed, with a mean error in a change of 0.92 eV, against a bar of 0.35 and 1.76 for predicting no change", "least_change_taken_as_resolved": "0.95 eV"}, "conduction offset": {"bar": "missed, with a mean error in a change of 0.70 eV, against a bar of 0.35 and 1.42 for predicting no change", "least_change_taken_as_resolved": "0.95 eV"}}}, "no_result": "The band edges of bulk SbTe couldn't be calculated, so no DFT was run on the interface. The electrons did not reach self-consistency.", "run_times": ["r²SCAN+rVV10 potentials and edges of a bulk crystal in our DFT code, 2 runs (12 to 20 atoms): 6 to 7 s each on 16 vCPUs (AMD EPYC).", "HSE06 band edges of a bulk crystal in our DFT code, 2 runs (12 to 20 atoms): 10 to 38 s each on 16 vCPUs (AMD EPYC).", "structure search with the learned potential PET-MAD and D3 (252 atoms): 823 s on 16 vCPUs (AMD EPYC)."]}